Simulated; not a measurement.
{"formula": "LiAcCl4", "space_group": "I4_1/a", "property": "effective masses", "method": {"name": "r²SCAN+rVV10 without spin–orbit coupling or phonons, as the bare bands' conductivity masses, averaged over each edge's carriers at 300 K", "program": "The DFT code and BoltzTraP2 26.3.1"}, "notes": ["A carrier's mass is the harmonic mean over directions.", "The distance to the next band is the least at one k-point, among the states within 0.1 eV of the edge.", "Spin–orbit coupling on its heavy atoms can change the masses markedly.", "Spin–orbit coupling splits a degenerate valence top, and can make the holes' density-of-states mass lighter.", "Coordinates of k are in the reciprocal axes of the conventional cell.", "The remaining notes are on the crystal's structure and ground state.", "The gap of a halide in r²SCAN+rVV10 is typically 25 to 35% too narrow, by our tests."], "caution": "Some of these results are doubtful; see the notes after them.", "structure": {"origin_choice": 2, "cell": {"a": 6.648, "c": 14.054}, "sites": [["Li", "4a", 0, 0.25, 0.125], ["Ac", "4b", 0, 0.25, 0.625], ["Cl", "16f", 0.1611, 0.0185, 0.7932]], "relaxed_in": "r²SCAN+rVV10", "starting_structure": "a guess, made by putting other elements into another crystal's structure, and relaxing or resizing it with learned potentials"}, "values": {"electron_mass_mₑ": 9.5, "electron_masses_by_direction_mₑ": {"in the ab plane": 8.9, "along c": 11}, "electron_density_of_states_mass_mₑ": 18, "effective_density_of_conduction_states_at_300_K_per_cm3": 1.9e+21, "conduction_bottom_at": "near k = (0.38, 0.37, 0.25)", "distance_to_the_next_conduction_band_eV": 0.0, "hole_mass_mₑ": 6.3, "hole_masses_by_direction_mₑ": {"in the ab plane": 5.7, "along c": 7.9}, "hole_density_of_states_mass_mₑ": 12, "effective_density_of_valence_states_at_300_K_per_cm3": 9.9e+20, "valence_top_at": "zone-boundary point k = (0, 0, 1)", "distance_to_the_next_valence_band_eV": 0.0}, "ground_state": {"method": "r²SCAN+rVV10", "program": "dft", "energy_above_hull_meV_per_atom": 30, "magnetic_order": "none"}, "notes_on_the_results": {"notes": ["Two bands meet at the valence top, to within 5 meV.", "HSE06 puts the valence top at Γ, so the holes' masses may differ from these.", "With spin–orbit coupling the valence top is at Γ, so the holes' masses may differ from these."], "on_the_method": {"known_error": "We have no test on bands as narrow as its electrons' and holes', whose masses depend strongly on the functional, and whose real carriers often hop as small polarons."}}, "run_times": {"this_property": ["r²SCAN+rVV10 single point with band energies, 3 runs (12 atoms, 32 k-points): from 30 s (bands at 1 k-point) to 44 s (bands at 34 k-points) on 4 vCPUs (Intel Xeon), summing to 1.9 min.", "r²SCAN+rVV10 single point with band energies, 4 runs (12 atoms, 32 k-points): from 15 s (bands at 237 k-points) to 59 s (bands at 320 k-points) on 16 vCPUs, summing to 2.8 min.", "BoltzTraP2, band interpolation and Boltzmann transport (12 atoms, 10 bands, 495 irreducible k-points): 14 s on 4 vCPUs (AMD EPYC).", "Together these used 52 vCPU-minutes."]}}